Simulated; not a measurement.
{"series": "Thermal ALD from Rh(acac)3 and H2", "what_changes": "the film or its face", "about": "These values are gathered from the members' own records, and the series may have further members that aren't given here. A pair of members is compared in the methods that have both. The methods disagree on it if two put it in opposite orders, each by more than any stated margin, and it's otherwise too close to tell if one is within that margin. Signs are counted likewise. A percentage is null where the mean size is within the margin. Agreement between methods doesn't show that they're right.", "quantities": [{"quantity": "the lowest temperature at which the film grows, limited or not, in K", "methods_and_checks": ["Our own mean-field simulations of thermal ALD on one face of the film, every 25 °C from 50 to 650 °C, with rate constants from plane-wave DFT: rev-vdW-DF2's structures and vibrations, and each functional's single points. Doses are 10 Pa of the precursor for 2 s and 100 Pa of each co-reactant for 10 s. optB88-vdW is close kin to rev-vdW-DF2, and RPBE has no dispersion, which can give a molecule a false barrier to landing. The model has only the film's own surface and buries free carbon only where a quantity says so, so it can miss the decomposition that ends a real window. It assumes that by-products never return, so that an uphill cycle can run, that a dose of Si or B limits itself, and that just one layer of a compound film can react in a cycle, and mixes freely. It also assumes that H and a co-reactant's own species don't crowd the precursor's, though in DFT's layers they do. Many windows rest on that, so a note gives rev-vdW-DF2's value with shared crowding where it differs. Each cycle has its own list of steps, whose choice can change a carbon-bearing precursor's growth hundreds of times, and decide whether there is any. A full layer can jam, since a step's products need their whole size in it, which can give a false lack of growth. Growth can be very sensitive to those sizes: making one residue 7% smaller cut one cycle's a hundredfold, and giving fragments that differ only in H their own sizes, in place of one, moved some onsets by over 200 K, in several functionals alike. Growth counts as the film's where it's near its composition, the precursor doesn't go on depositing with its residues, and no one foreign solid stays favoured, with over one atom a nm² of its foreign elements on the face, through all the doses (in unlimited growth, the precursor's) of the last cycle, or of most of the last ones where they swing. One usually is after some dose, so a real film may be impure. Growth doesn't count as self-limited where a longer dose of the precursor, or of a co-reactant with Al or Zn, was found to raise the deposit steeply, to several layers. All four functionals put every checked deposition from a halide, a carbonyl or RuO4 too far uphill, by about half of its enthalpy's mean size, so a lack of growth, or etching, may be false even where they agree. This model missed our pass mark against published processes (70% of each outcome right, and temperatures within 50 K, better than guessing their median and 75% in order). So did an earlier version, whose cases guided its changes. It ran at its own doses, on flat faces, and is fitted to no case, but wasn't built blind to any. Growth counted, self-limited or not, at any temperature that the paper tried, unless one foreign solid stayed favoured. The figures are rev-vdW-DF2's. Its new cases are too few for a pass. Of 6 processes that grew the metal, it grew it in 3, but all of those are just old cases with one more dose. In 6 that grew an oxide or a nitride, it grew no metal, but nothing else either. For 7 precursors, its temperatures of decomposition were a mean 219 K from the published ones (42% of the absolute temperature; +162 K with its sign), or 120 K (23%; +40 K) if their carbon can become graphite, against 85 K for guessing their median. Many of the published ones are only upper bounds, and one is disputed. On the old cases, which are no test of the changes, it grew the metal in 19 of the 24 that did (RPBE in 4, and rev-vdW-DF2 in 2 if every adsorbate crowds every other), and wrongly in 3 of the 11 that didn't. It was off by 78 K (16%; +58 K) in 18 lowest reported temperatures of growth, against 47 K for guessing, and by 267 K (50%; +255 K) in 8 of decomposition, or 126 K (24%; +37 K) with graphite, against 86 K. Temperatures outside 50 to 650 °C count as those ends, and without graphite 9 of the 15 precursors didn't decompose below 650 °C. Most of the processes that grew the metal burn the ligands of Ru, Rh or Ir, and none confirms the model's growth from a chloride, or of a silicide or an aluminide. The model also missed our pass mark on published processes for Co, Cu, Ni, Pt, W and four nitrides, with no silicide or aluminide among them. They were listed beforehand, but the model was then changed after runs on closely related cycles, and a few weren't calculated. In rev-vdW-DF2 it grew the metal in 13 of 15 that did (7 if every adsorbate crowds every other, and 4 in RPBE), though two of those were only a Cu precursor's own decomposition. The count stayed at 13 until more of nitrogen's steps were added, which made it 14, but that came after these results had been seen, so the gain is no test. It grew the metal in just 2 of 12 more that had been set aside as poorer tests. It grew a conducting nitride in 2 of 10 that did, and only from 450 °C. Of 28 that gave an oxide, another nitride or nothing, it wrongly grew the conductor in 11 (4 with that crowding), and nothing in 14. With O₂ or O₃ as the only co-reactant, all 12 processes of Co, Cu, Ni and W really gave oxides, but it gave the metal in 7. It was off by a mean 122 K (23% of the absolute temperature; +89 K with its sign) in 11 lowest reported temperatures of growth, most of all on the nitrides, against 79 K for guessing their median. In 11 temperatures of decomposition, many only bounds and none on Cu or Ni, it was off by 264 K (51%; +264 K), or 135 K (26%; +84 K) with graphite, against 66 K. Those figures count as 650 °C the 2 that didn't grow below that, and the 7 that didn't decompose (1 with graphite)."], "members": [{"member": "Rh(100)", "note": "None up to 923 K in rev-vdW-DF2, optB88-vdW and RPBE. The cycles already deposit from 448 K in optB88-vdW (solid C), and only the favouring of that solid keeps this from counting. How much of it would form wasn't calculated. The precursor's carbon has no sink in the model's main runs, so any that stays shuts the face, and limits the growth by assumption. A lack of deposition by the precursor alone, or a window's upper end, is therefore no sign that it's stable. In the other limit, if its carbon can also become graphite with no barrier, which may be too easy, the precursor alone first goes on depositing at 225 °C in rev-vdW-DF2. Only bare C atoms and chains become graphite, so any other fragments can jam the face, and delay that by over 100 K.", "r²SCAN+rVV10": 498.0}, {"member": "Rh(111)", "note": "None up to 923 K in RPBE. With shared crowding, 498 K. At 300 °C rev-vdW-DF2 favours solid C after Rh(acac)3, by 0.94 eV an atom. The model keeps such atoms on top, for another dose to remove, so a real film may be less pure, or that solid. The precursor's carbon has no sink in the model's main runs, so any that stays shuts the face, and limits the growth by assumption. A lack of deposition by the precursor alone, or a window's upper end, is therefore no sign that it's stable. In the other limit, if its carbon can also become graphite with no barrier, which may be too easy, the precursor alone first goes on depositing at 225 °C in rev-vdW-DF2. Only bare C atoms and chains become graphite, so any other fragments can jam the face, and delay that by over 100 K.", "rev-vdW-DF2": 473.0, "r²SCAN+rVV10": 498.0, "optB88-vdW": 448.0}, {"member": "Rh(211)", "note": "None up to 923 K in RPBE. At 300 °C rev-vdW-DF2 favours solid C after Rh(acac)3, by 0.71 eV an atom. The model keeps such atoms on top, for another dose to remove, so a real film may be less pure, or that solid. In the model all sites are alike, and each fragment and top has the best place that was found, so on this face every site can act as the step's edge, and the terraces have no paths of their own. The precursor's carbon has no sink in the model's main runs, so any that stays shuts the face, and limits the growth by assumption. A lack of deposition by the precursor alone, or a window's upper end, is therefore no sign that it's stable. In the other limit, if its carbon can also become graphite with no barrier, which may be too easy, the precursor alone first goes on depositing at 200 °C in rev-vdW-DF2. Only bare C atoms and chains become graphite, so any other fragments can jam the face, and delay that by over 100 K. Near or below the simulated amounts of C*, DFT's layers rebuild the face or react, so their saturation is unsure, and a real face may go on reacting.", "rev-vdW-DF2": 473.0, "r²SCAN+rVV10": 523.0, "optB88-vdW": 473.0}], "agreement": {"margin": 25.0, "all methods": {"on_each_member's_sign": {"agree": 2, "disagree": 0}, "on_each_pair's_order": {"agree": 0, "disagree": 0, "too_close_to_tell": 1}}, "rev-vdW-DF2 against r²SCAN+rVV10": {"on_each_member's_sign": {"agree": 2, "disagree": 0}, "on_each_pair's_order": {"agree": 0, "disagree": 0, "too_close_to_tell": 1}, "mean_difference": -37.5, "mean_absolute_difference_as_percent_of_the_mean_size": 7.3, "mean_absolute_difference_in_changes_between_members_as_percent_of_their_mean_size": null}, "optB88-vdW against r²SCAN+rVV10": {"on_each_member's_sign": {"agree": 2, "disagree": 0}, "on_each_pair's_order": {"agree": 0, "disagree": 0, "too_close_to_tell": 1}, "mean_difference": -50.0, "mean_absolute_difference_as_percent_of_the_mean_size": 9.8, "mean_absolute_difference_in_changes_between_members_as_percent_of_their_mean_size": null}}}, {"quantity": "the lowest temperature at which one dose of the precursor by itself leaves a C atom a nm² in broken ligands, in K", "methods_and_checks": ["Our own mean-field simulations of thermal ALD on one face of the film, every 25 °C from 50 to 650 °C, with rate constants from plane-wave DFT: rev-vdW-DF2's structures and vibrations, and each functional's single points. Doses are 10 Pa of the precursor for 2 s and 100 Pa of each co-reactant for 10 s. optB88-vdW is close kin to rev-vdW-DF2, and RPBE has no dispersion, which can give a molecule a false barrier to landing. The model has only the film's own surface and buries free carbon only where a quantity says so, so it can miss the decomposition that ends a real window. It assumes that by-products never return, so that an uphill cycle can run, that a dose of Si or B limits itself, and that just one layer of a compound film can react in a cycle, and mixes freely. It also assumes that H and a co-reactant's own species don't crowd the precursor's, though in DFT's layers they do. Many windows rest on that, so a note gives rev-vdW-DF2's value with shared crowding where it differs. Each cycle has its own list of steps, whose choice can change a carbon-bearing precursor's growth hundreds of times, and decide whether there is any. A full layer can jam, since a step's products need their whole size in it, which can give a false lack of growth. Growth can be very sensitive to those sizes: making one residue 7% smaller cut one cycle's a hundredfold, and giving fragments that differ only in H their own sizes, in place of one, moved some onsets by over 200 K, in several functionals alike. Growth counts as the film's where it's near its composition, the precursor doesn't go on depositing with its residues, and no one foreign solid stays favoured, with over one atom a nm² of its foreign elements on the face, through all the doses (in unlimited growth, the precursor's) of the last cycle, or of most of the last ones where they swing. One usually is after some dose, so a real film may be impure. Growth doesn't count as self-limited where a longer dose of the precursor, or of a co-reactant with Al or Zn, was found to raise the deposit steeply, to several layers. All four functionals put every checked deposition from a halide, a carbonyl or RuO4 too far uphill, by about half of its enthalpy's mean size, so a lack of growth, or etching, may be false even where they agree. This model missed our pass mark against published processes (70% of each outcome right, and temperatures within 50 K, better than guessing their median and 75% in order). So did an earlier version, whose cases guided its changes. It ran at its own doses, on flat faces, and is fitted to no case, but wasn't built blind to any. Growth counted, self-limited or not, at any temperature that the paper tried, unless one foreign solid stayed favoured. The figures are rev-vdW-DF2's. Its new cases are too few for a pass. Of 6 processes that grew the metal, it grew it in 3, but all of those are just old cases with one more dose. In 6 that grew an oxide or a nitride, it grew no metal, but nothing else either. For 7 precursors, its temperatures of decomposition were a mean 219 K from the published ones (42% of the absolute temperature; +162 K with its sign), or 120 K (23%; +40 K) if their carbon can become graphite, against 85 K for guessing their median. Many of the published ones are only upper bounds, and one is disputed. On the old cases, which are no test of the changes, it grew the metal in 19 of the 24 that did (RPBE in 4, and rev-vdW-DF2 in 2 if every adsorbate crowds every other), and wrongly in 3 of the 11 that didn't. It was off by 78 K (16%; +58 K) in 18 lowest reported temperatures of growth, against 47 K for guessing, and by 267 K (50%; +255 K) in 8 of decomposition, or 126 K (24%; +37 K) with graphite, against 86 K. Temperatures outside 50 to 650 °C count as those ends, and without graphite 9 of the 15 precursors didn't decompose below 650 °C. Most of the processes that grew the metal burn the ligands of Ru, Rh or Ir, and none confirms the model's growth from a chloride, or of a silicide or an aluminide. The model also missed our pass mark on published processes for Co, Cu, Ni, Pt, W and four nitrides, with no silicide or aluminide among them. They were listed beforehand, but the model was then changed after runs on closely related cycles, and a few weren't calculated. In rev-vdW-DF2 it grew the metal in 13 of 15 that did (7 if every adsorbate crowds every other, and 4 in RPBE), though two of those were only a Cu precursor's own decomposition. The count stayed at 13 until more of nitrogen's steps were added, which made it 14, but that came after these results had been seen, so the gain is no test. It grew the metal in just 2 of 12 more that had been set aside as poorer tests. It grew a conducting nitride in 2 of 10 that did, and only from 450 °C. Of 28 that gave an oxide, another nitride or nothing, it wrongly grew the conductor in 11 (4 with that crowding), and nothing in 14. With O₂ or O₃ as the only co-reactant, all 12 processes of Co, Cu, Ni and W really gave oxides, but it gave the metal in 7. It was off by a mean 122 K (23% of the absolute temperature; +89 K with its sign) in 11 lowest reported temperatures of growth, most of all on the nitrides, against 79 K for guessing their median. In 11 temperatures of decomposition, many only bounds and none on Cu or Ni, it was off by 264 K (51%; +264 K), or 135 K (26%; +84 K) with graphite, against 66 K. Those figures count as 650 °C the 2 that didn't grow below that, and the 7 that didn't decompose (1 with graphite)."], "members": [{"member": "Rh(100)", "note": "None up to 923 K in RPBE. Perhaps lower in rev-vdW-DF2, r²SCAN+rVV10 and optB88-vdW. The precursor's carbon has no sink in the model's main runs, so any that stays shuts the face, and limits the growth by assumption. A lack of deposition by the precursor alone, or a window's upper end, is therefore no sign that it's stable. In the other limit, if its carbon can also become graphite with no barrier, which may be too easy, the precursor alone first goes on depositing at 225 °C in rev-vdW-DF2. Only bare C atoms and chains become graphite, so any other fragments can jam the face, and delay that by over 100 K.", "rev-vdW-DF2": 323.0, "r²SCAN+rVV10": 323.0, "optB88-vdW": 323.0}, {"member": "Rh(111)", "note": "None up to 923 K in RPBE. Perhaps lower in rev-vdW-DF2, r²SCAN+rVV10 and optB88-vdW. The precursor's carbon has no sink in the model's main runs, so any that stays shuts the face, and limits the growth by assumption. A lack of deposition by the precursor alone, or a window's upper end, is therefore no sign that it's stable. In the other limit, if its carbon can also become graphite with no barrier, which may be too easy, the precursor alone first goes on depositing at 225 °C in rev-vdW-DF2. Only bare C atoms and chains become graphite, so any other fragments can jam the face, and delay that by over 100 K.", "rev-vdW-DF2": 323.0, "r²SCAN+rVV10": 323.0, "optB88-vdW": 323.0}, {"member": "Rh(211)", "note": "None up to 923 K in RPBE. Perhaps lower in rev-vdW-DF2, r²SCAN+rVV10 and optB88-vdW. In the model all sites are alike, and each fragment and top has the best place that was found, so on this face every site can act as the step's edge, and the terraces have no paths of their own. The precursor's carbon has no sink in the model's main runs, so any that stays shuts the face, and limits the growth by assumption. A lack of deposition by the precursor alone, or a window's upper end, is therefore no sign that it's stable. In the other limit, if its carbon can also become graphite with no barrier, which may be too easy, the precursor alone first goes on depositing at 200 °C in rev-vdW-DF2. Only bare C atoms and chains become graphite, so any other fragments can jam the face, and delay that by over 100 K. Near or below the simulated amounts of C*, DFT's layers rebuild the face or react, so their saturation is unsure, and a real face may go on reacting.", "rev-vdW-DF2": 323.0, "r²SCAN+rVV10": 323.0, "optB88-vdW": 323.0}], "agreement": {"margin": 25.0, "all methods": {"on_each_member's_sign": {"agree": 3, "disagree": 0}, "on_each_pair's_order": {"agree": 0, "disagree": 0, "too_close_to_tell": 3}}, "r²SCAN+rVV10 against rev-vdW-DF2": {"on_each_member's_sign": {"agree": 3, "disagree": 0}, "on_each_pair's_order": {"agree": 0, "disagree": 0, "too_close_to_tell": 3}, "mean_difference": 0.0, "mean_absolute_difference_as_percent_of_the_mean_size": 0.0, "mean_absolute_difference_in_changes_between_members_as_percent_of_their_mean_size": null}, "optB88-vdW against rev-vdW-DF2": {"on_each_member's_sign": {"agree": 3, "disagree": 0}, "on_each_pair's_order": {"agree": 0, "disagree": 0, "too_close_to_tell": 3}, "mean_difference": 0.0, "mean_absolute_difference_as_percent_of_the_mean_size": 0.0, "mean_absolute_difference_in_changes_between_members_as_percent_of_their_mean_size": null}}}, {"quantity": "the lowest temperature at which the precursor by itself goes on depositing if its carbon can also become graphite with no barrier, in K", "methods_and_checks": ["Our own mean-field simulations of thermal ALD on one face of the film, every 25 °C from 50 to 650 °C, with rate constants from plane-wave DFT: rev-vdW-DF2's structures and vibrations, and each functional's single points. Doses are 10 Pa of the precursor for 2 s and 100 Pa of each co-reactant for 10 s. optB88-vdW is close kin to rev-vdW-DF2, and RPBE has no dispersion, which can give a molecule a false barrier to landing. The model has only the film's own surface and buries free carbon only where a quantity says so, so it can miss the decomposition that ends a real window. It assumes that by-products never return, so that an uphill cycle can run, that a dose of Si or B limits itself, and that just one layer of a compound film can react in a cycle, and mixes freely. It also assumes that H and a co-reactant's own species don't crowd the precursor's, though in DFT's layers they do. Many windows rest on that, so a note gives rev-vdW-DF2's value with shared crowding where it differs. Each cycle has its own list of steps, whose choice can change a carbon-bearing precursor's growth hundreds of times, and decide whether there is any. A full layer can jam, since a step's products need their whole size in it, which can give a false lack of growth. Growth can be very sensitive to those sizes: making one residue 7% smaller cut one cycle's a hundredfold, and giving fragments that differ only in H their own sizes, in place of one, moved some onsets by over 200 K, in several functionals alike. Growth counts as the film's where it's near its composition, the precursor doesn't go on depositing with its residues, and no one foreign solid stays favoured, with over one atom a nm² of its foreign elements on the face, through all the doses (in unlimited growth, the precursor's) of the last cycle, or of most of the last ones where they swing. One usually is after some dose, so a real film may be impure. Growth doesn't count as self-limited where a longer dose of the precursor, or of a co-reactant with Al or Zn, was found to raise the deposit steeply, to several layers. All four functionals put every checked deposition from a halide, a carbonyl or RuO4 too far uphill, by about half of its enthalpy's mean size, so a lack of growth, or etching, may be false even where they agree. This model missed our pass mark against published processes (70% of each outcome right, and temperatures within 50 K, better than guessing their median and 75% in order). So did an earlier version, whose cases guided its changes. It ran at its own doses, on flat faces, and is fitted to no case, but wasn't built blind to any. Growth counted, self-limited or not, at any temperature that the paper tried, unless one foreign solid stayed favoured. The figures are rev-vdW-DF2's. Its new cases are too few for a pass. Of 6 processes that grew the metal, it grew it in 3, but all of those are just old cases with one more dose. In 6 that grew an oxide or a nitride, it grew no metal, but nothing else either. For 7 precursors, its temperatures of decomposition were a mean 219 K from the published ones (42% of the absolute temperature; +162 K with its sign), or 120 K (23%; +40 K) if their carbon can become graphite, against 85 K for guessing their median. Many of the published ones are only upper bounds, and one is disputed. On the old cases, which are no test of the changes, it grew the metal in 19 of the 24 that did (RPBE in 4, and rev-vdW-DF2 in 2 if every adsorbate crowds every other), and wrongly in 3 of the 11 that didn't. It was off by 78 K (16%; +58 K) in 18 lowest reported temperatures of growth, against 47 K for guessing, and by 267 K (50%; +255 K) in 8 of decomposition, or 126 K (24%; +37 K) with graphite, against 86 K. Temperatures outside 50 to 650 °C count as those ends, and without graphite 9 of the 15 precursors didn't decompose below 650 °C. Most of the processes that grew the metal burn the ligands of Ru, Rh or Ir, and none confirms the model's growth from a chloride, or of a silicide or an aluminide. The model also missed our pass mark on published processes for Co, Cu, Ni, Pt, W and four nitrides, with no silicide or aluminide among them. They were listed beforehand, but the model was then changed after runs on closely related cycles, and a few weren't calculated. In rev-vdW-DF2 it grew the metal in 13 of 15 that did (7 if every adsorbate crowds every other, and 4 in RPBE), though two of those were only a Cu precursor's own decomposition. The count stayed at 13 until more of nitrogen's steps were added, which made it 14, but that came after these results had been seen, so the gain is no test. It grew the metal in just 2 of 12 more that had been set aside as poorer tests. It grew a conducting nitride in 2 of 10 that did, and only from 450 °C. Of 28 that gave an oxide, another nitride or nothing, it wrongly grew the conductor in 11 (4 with that crowding), and nothing in 14. With O₂ or O₃ as the only co-reactant, all 12 processes of Co, Cu, Ni and W really gave oxides, but it gave the metal in 7. It was off by a mean 122 K (23% of the absolute temperature; +89 K with its sign) in 11 lowest reported temperatures of growth, most of all on the nitrides, against 79 K for guessing their median. In 11 temperatures of decomposition, many only bounds and none on Cu or Ni, it was off by 264 K (51%; +264 K), or 135 K (26%; +84 K) with graphite, against 66 K. Those figures count as 650 °C the 2 that didn't grow below that, and the 7 that didn't decompose (1 with graphite)."], "members": [{"member": "Rh(100)", "note": "No temperature can be given in RPBE. The precursor's carbon has no sink in the model's main runs, so any that stays shuts the face, and limits the growth by assumption. A lack of deposition by the precursor alone, or a window's upper end, is therefore no sign that it's stable. In the other limit, if its carbon can also become graphite with no barrier, which may be too easy, the precursor alone first goes on depositing at 225 °C in rev-vdW-DF2. Only bare C atoms and chains become graphite, so any other fragments can jam the face, and delay that by over 100 K.", "rev-vdW-DF2": 498.0, "r²SCAN+rVV10": 523.0, "optB88-vdW": 473.0}, {"member": "Rh(111)", "note": "No temperature can be given in RPBE. The precursor's carbon has no sink in the model's main runs, so any that stays shuts the face, and limits the growth by assumption. A lack of deposition by the precursor alone, or a window's upper end, is therefore no sign that it's stable. In the other limit, if its carbon can also become graphite with no barrier, which may be too easy, the precursor alone first goes on depositing at 225 °C in rev-vdW-DF2. Only bare C atoms and chains become graphite, so any other fragments can jam the face, and delay that by over 100 K.", "rev-vdW-DF2": 498.0, "r²SCAN+rVV10": 498.0, "optB88-vdW": 473.0}, {"member": "Rh(211)", "note": "No temperature can be given in RPBE. In the model all sites are alike, and each fragment and top has the best place that was found, so on this face every site can act as the step's edge, and the terraces have no paths of their own. The precursor's carbon has no sink in the model's main runs, so any that stays shuts the face, and limits the growth by assumption. A lack of deposition by the precursor alone, or a window's upper end, is therefore no sign that it's stable. In the other limit, if its carbon can also become graphite with no barrier, which may be too easy, the precursor alone first goes on depositing at 200 °C in rev-vdW-DF2. Only bare C atoms and chains become graphite, so any other fragments can jam the face, and delay that by over 100 K. Near or below the simulated amounts of C*, DFT's layers rebuild the face or react, so their saturation is unsure, and a real face may go on reacting.", "rev-vdW-DF2": 473.0, "r²SCAN+rVV10": 523.0, "optB88-vdW": 473.0}], "agreement": {"margin": 25.0, "all methods": {"on_each_member's_sign": {"agree": 3, "disagree": 0}, "on_each_pair's_order": {"agree": 0, "disagree": 0, "too_close_to_tell": 3}}, "r²SCAN+rVV10 against rev-vdW-DF2": {"on_each_member's_sign": {"agree": 3, "disagree": 0}, "on_each_pair's_order": {"agree": 0, "disagree": 0, "too_close_to_tell": 3}, "mean_difference": 25.0, "mean_absolute_difference_as_percent_of_the_mean_size": 5.1, "mean_absolute_difference_in_changes_between_members_as_percent_of_their_mean_size": null}, "optB88-vdW against rev-vdW-DF2": {"on_each_member's_sign": {"agree": 3, "disagree": 0}, "on_each_pair's_order": {"agree": 0, "disagree": 0, "too_close_to_tell": 3}, "mean_difference": -16.7, "mean_absolute_difference_as_percent_of_the_mean_size": 3.4, "mean_absolute_difference_in_changes_between_members_as_percent_of_their_mean_size": null}}}, {"quantity": "the width of the film's window of self-limited growth up to 400 °C, in K (25 for each temperature in it)", "methods_and_checks": ["Our own mean-field simulations of thermal ALD on one face of the film, every 25 °C from 50 to 650 °C, with rate constants from plane-wave DFT: rev-vdW-DF2's structures and vibrations, and each functional's single points. Doses are 10 Pa of the precursor for 2 s and 100 Pa of each co-reactant for 10 s. optB88-vdW is close kin to rev-vdW-DF2, and RPBE has no dispersion, which can give a molecule a false barrier to landing. The model has only the film's own surface and buries free carbon only where a quantity says so, so it can miss the decomposition that ends a real window. It assumes that by-products never return, so that an uphill cycle can run, that a dose of Si or B limits itself, and that just one layer of a compound film can react in a cycle, and mixes freely. It also assumes that H and a co-reactant's own species don't crowd the precursor's, though in DFT's layers they do. Many windows rest on that, so a note gives rev-vdW-DF2's value with shared crowding where it differs. Each cycle has its own list of steps, whose choice can change a carbon-bearing precursor's growth hundreds of times, and decide whether there is any. A full layer can jam, since a step's products need their whole size in it, which can give a false lack of growth. Growth can be very sensitive to those sizes: making one residue 7% smaller cut one cycle's a hundredfold, and giving fragments that differ only in H their own sizes, in place of one, moved some onsets by over 200 K, in several functionals alike. Growth counts as the film's where it's near its composition, the precursor doesn't go on depositing with its residues, and no one foreign solid stays favoured, with over one atom a nm² of its foreign elements on the face, through all the doses (in unlimited growth, the precursor's) of the last cycle, or of most of the last ones where they swing. One usually is after some dose, so a real film may be impure. Growth doesn't count as self-limited where a longer dose of the precursor, or of a co-reactant with Al or Zn, was found to raise the deposit steeply, to several layers. All four functionals put every checked deposition from a halide, a carbonyl or RuO4 too far uphill, by about half of its enthalpy's mean size, so a lack of growth, or etching, may be false even where they agree. This model missed our pass mark against published processes (70% of each outcome right, and temperatures within 50 K, better than guessing their median and 75% in order). So did an earlier version, whose cases guided its changes. It ran at its own doses, on flat faces, and is fitted to no case, but wasn't built blind to any. Growth counted, self-limited or not, at any temperature that the paper tried, unless one foreign solid stayed favoured. The figures are rev-vdW-DF2's. Its new cases are too few for a pass. Of 6 processes that grew the metal, it grew it in 3, but all of those are just old cases with one more dose. In 6 that grew an oxide or a nitride, it grew no metal, but nothing else either. For 7 precursors, its temperatures of decomposition were a mean 219 K from the published ones (42% of the absolute temperature; +162 K with its sign), or 120 K (23%; +40 K) if their carbon can become graphite, against 85 K for guessing their median. Many of the published ones are only upper bounds, and one is disputed. On the old cases, which are no test of the changes, it grew the metal in 19 of the 24 that did (RPBE in 4, and rev-vdW-DF2 in 2 if every adsorbate crowds every other), and wrongly in 3 of the 11 that didn't. It was off by 78 K (16%; +58 K) in 18 lowest reported temperatures of growth, against 47 K for guessing, and by 267 K (50%; +255 K) in 8 of decomposition, or 126 K (24%; +37 K) with graphite, against 86 K. Temperatures outside 50 to 650 °C count as those ends, and without graphite 9 of the 15 precursors didn't decompose below 650 °C. Most of the processes that grew the metal burn the ligands of Ru, Rh or Ir, and none confirms the model's growth from a chloride, or of a silicide or an aluminide. The model also missed our pass mark on published processes for Co, Cu, Ni, Pt, W and four nitrides, with no silicide or aluminide among them. They were listed beforehand, but the model was then changed after runs on closely related cycles, and a few weren't calculated. In rev-vdW-DF2 it grew the metal in 13 of 15 that did (7 if every adsorbate crowds every other, and 4 in RPBE), though two of those were only a Cu precursor's own decomposition. The count stayed at 13 until more of nitrogen's steps were added, which made it 14, but that came after these results had been seen, so the gain is no test. It grew the metal in just 2 of 12 more that had been set aside as poorer tests. It grew a conducting nitride in 2 of 10 that did, and only from 450 °C. Of 28 that gave an oxide, another nitride or nothing, it wrongly grew the conductor in 11 (4 with that crowding), and nothing in 14. With O₂ or O₃ as the only co-reactant, all 12 processes of Co, Cu, Ni and W really gave oxides, but it gave the metal in 7. It was off by a mean 122 K (23% of the absolute temperature; +89 K with its sign) in 11 lowest reported temperatures of growth, most of all on the nitrides, against 79 K for guessing their median. In 11 temperatures of decomposition, many only bounds and none on Cu or Ni, it was off by 264 K (51%; +264 K), or 135 K (26%; +84 K) with graphite, against 66 K. Those figures count as 650 °C the 2 that didn't grow below that, and the 7 that didn't decompose (1 with graphite)."], "members": [{"member": "Rh(100)", "note": "The precursor's carbon has no sink in the model's main runs, so any that stays shuts the face, and limits the growth by assumption. A lack of deposition by the precursor alone, or a window's upper end, is therefore no sign that it's stable. In the other limit, if its carbon can also become graphite with no barrier, which may be too easy, the precursor alone first goes on depositing at 225 °C in rev-vdW-DF2. Only bare C atoms and chains become graphite, so any other fragments can jam the face, and delay that by over 100 K.", "rev-vdW-DF2": 0.0, "r²SCAN+rVV10": 200.0, "optB88-vdW": 0.0, "RPBE": 0.0}, {"member": "Rh(111)", "note": "With shared crowding, 200 K. The precursor's own deposition leaves 25 K of rev-vdW-DF2's window if its carbon can also become graphite with no barrier. At 300 °C rev-vdW-DF2 favours solid C after Rh(acac)3, by 0.94 eV an atom. The model keeps such atoms on top, for another dose to remove, so a real film may be less pure, or that solid. The precursor's carbon has no sink in the model's main runs, so any that stays shuts the face, and limits the growth by assumption. A lack of deposition by the precursor alone, or a window's upper end, is therefore no sign that it's stable. In the other limit, if its carbon can also become graphite with no barrier, which may be too easy, the precursor alone first goes on depositing at 225 °C in rev-vdW-DF2. Only bare C atoms and chains become graphite, so any other fragments can jam the face, and delay that by over 100 K.", "rev-vdW-DF2": 225.0, "r²SCAN+rVV10": 200.0, "optB88-vdW": 250.0, "RPBE": 0.0}, {"member": "Rh(211)", "note": "The precursor's own deposition leaves 0 K of rev-vdW-DF2's window if its carbon can also become graphite with no barrier. At 300 °C rev-vdW-DF2 favours solid C after Rh(acac)3, by 0.71 eV an atom. The model keeps such atoms on top, for another dose to remove, so a real film may be less pure, or that solid. In the model all sites are alike, and each fragment and top has the best place that was found, so on this face every site can act as the step's edge, and the terraces have no paths of their own. The precursor's carbon has no sink in the model's main runs, so any that stays shuts the face, and limits the growth by assumption. A lack of deposition by the precursor alone, or a window's upper end, is therefore no sign that it's stable. In the other limit, if its carbon can also become graphite with no barrier, which may be too easy, the precursor alone first goes on depositing at 200 °C in rev-vdW-DF2. Only bare C atoms and chains become graphite, so any other fragments can jam the face, and delay that by over 100 K. Near or below the simulated amounts of C*, DFT's layers rebuild the face or react, so their saturation is unsure, and a real face may go on reacting.", "rev-vdW-DF2": 225.0, "r²SCAN+rVV10": 175.0, "optB88-vdW": 225.0, "RPBE": 0.0}], "agreement": {"margin": 25.0, "all methods but RPBE": {"on_each_member's_sign": {"agree": 2, "disagree": 0, "too_close_to_tell": 1}, "on_each_pair's_order": {"agree": 0, "disagree": 0, "too_close_to_tell": 3}}, "all methods": {"on_each_member's_sign": {"agree": 0, "disagree": 0, "too_close_to_tell": 3}, "on_each_pair's_order": {"agree": 0, "disagree": 0, "too_close_to_tell": 3}}, "r²SCAN+rVV10 against rev-vdW-DF2": {"on_each_member's_sign": {"agree": 2, "disagree": 0, "too_close_to_tell": 1}, "on_each_pair's_order": {"agree": 0, "disagree": 0, "too_close_to_tell": 3}, "mean_difference": 41.7, "mean_absolute_difference_as_percent_of_the_mean_size": 61.1, "mean_absolute_difference_in_changes_between_members_as_percent_of_their_mean_size": 111.1}, "optB88-vdW against rev-vdW-DF2": {"on_each_member's_sign": {"agree": 2, "disagree": 0, "too_close_to_tell": 1}, "on_each_pair's_order": {"agree": 2, "disagree": 0, "too_close_to_tell": 1}, "mean_difference": 8.33, "mean_absolute_difference_as_percent_of_the_mean_size": 5.6, "mean_absolute_difference_in_changes_between_members_as_percent_of_their_mean_size": 11.1}, "RPBE against rev-vdW-DF2": {"on_each_member's_sign": {"agree": 0, "disagree": 0, "too_close_to_tell": 3}, "on_each_pair's_order": {"agree": 0, "disagree": 0, "too_close_to_tell": 3}, "mean_difference": -150.0, "mean_absolute_difference_as_percent_of_the_mean_size": 100.0, "mean_absolute_difference_in_changes_between_members_as_percent_of_their_mean_size": 100.0}}}]}